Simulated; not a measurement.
{"property": "local vibrational modes of a defect", "host": "bixbyite Y₂O₃", "formula": "Y2O3", "defect": "an interstitial H paired with an interstitial H", "symbol": "H_i–H_i", "charge": "0", "space_group_of_the_host": "Ia-3", "series": ["Local modes of an interstitial H paired with another defect, in bixbyite Y₂O₃", "Local modes of H_i–H_i in bixbyite Y₂O₃, by charge", "Local modes of H_i–H_i(0) across hosts"], "method": "Every value is calculated by DFT, and not measured, in the plane-wave PAW program VASP 6.6.1, and is in the meta-GGA r²SCAN unless it's under another method's name. The cell has 80 sites, on the lattice of r²SCAN in our DFT code, with one mean-value k-point, a cutoff of 500 eV and the PAW files H_GW, O_GW_new and Y_sv. Each run began with a rough one in PBEsol. The form and spin that it starts from were the lowest at this charge in HSE06, in a search of many sites, shapes and spins in our DFT code, on an earlier build, in which this charge is stable for some Fermi levels. That leaves out states whose carrier spreads into the host's bands. Such a search misses a lower form in about 4% of cases. r²SCAN relaxed that start, and moved each light atom (H#1 and H#2) by ±0.02 Å along three axes. The other force constants began as the perfect supercell's in r²SCAN, with guessed springs for new bonds. Those that a local mode needs were then calculated, by further moves along it, until at least 95% of it lay along calculated moves. That analysis is by our own code. To compare methods, the screened hybrid HSE06 and the GGAs PBEsol and RPBE were each set to relax the defect in that cell, and to move it there along the highest of those modes, up to three (only the highest of a degenerate set), allowing for a small change in their shape. All keep that one lattice. Each method's own would change its values. A stretch's anharmonic levels solve Schrödinger's equation on r²SCAN's curve along that mode alone. That leaves out its coupling to bends, rotation and the neighbours' own motion, which matters most for H between two atoms or in a strong hydrogen bond. There is no dispersion term, spin–orbit coupling, temperature or zero-point expansion of the lattice.", "lab_check": "For modes of H, r²SCAN passed a check against 43 measured lines, mostly stretches, in Si, Ge, III–V and II–VI compounds and oxides. Taking the anharmonic fundamental where one is given, it was 3.3% off on average and 12% at worst, and its changes between defects in one host were 15% off, with the right sign in all 61 that were over 3%. Ten of those stretches have only a harmonic value, which was 5% too high on average. With the same anharmonic shifts, HSE06 was about 4% off (mostly too high), PBEsol 6% (mostly too low) and RPBE 3%. Over both H and heavier atoms, 45 isotope shifts were 4.6% off. Most of the measured lines were read in abstracts, reviews and tables, and no mode in a gap of the host's bands was among them.", "known_error": "In 95 defects in oxides, nitrides and other crystals with wide gaps, a cell of about twice this size changed local modes by 0.5% on average and 2.6% at most, but for one that relaxed otherwise. A 2×2×2 k-mesh changed those of about 120 defects by 0.2% on average and 3% at most. Harder PAW files at 950 eV changed 115 defects' modes by 0.5% on average and 7% at most. Moving every atom changed three defects' by at most 0.2%. A mode near a band's edge can count as local in one cell and not in another, and one can be missed if it's weakly localised, above all in a gap, or if it lies mostly on a displaced neighbour. Under 1,000 cm⁻¹ HSE06's values, which come from its forces, are now and then rough. ", "definitions": "A local mode here lies outside the perfect crystal's phonon bands (over 1% above their top, or in a gap and 2.5% clear of them), and has at least 30% of its kinetic energy on the light atoms and their neighbours. The defect's other atoms may have modes of their own, which are given apart, and only where they were calculated and lie over 2% above the bands. The point group is that of the atoms within about 3 Å of the defect, to 0.05 Å. Modes that it makes degenerate are given as one, at their mean, since the cell's shape and its k-points can split them, and can lower the point group too. Wavenumbers are harmonic unless they're called anharmonic, and are for each element's commonest isotope. Whether a mode shows in infrared absorption or Raman scattering isn't calculated. A light atom's force constants and own wavenumbers are with every other atom held, along its three principal axes, and aren't lines of a spectrum. Its quartiles are those of the wavenumbers among which its kinetic energy along that axis is shared once all atoms move. Inside the host's bands these are rough, since they rest mostly on the perfect crystal's force constants, and are no sharp lines. A small v is a vacancy.", "notes": ["In the search r²SCAN preferred a somewhat different structure, so in r²SCAN this one may be metastable."], "structure_in_r²SCAN": {"shape": "One H lies between the sites, with 1 O at 0.98 Å. One H lies between the sites, with 4 Y at 2.19 to 2.36 Å and 6 O at 2.51 to 2.60 Å. Those two atoms are 4.44 Å apart.", "point_group": "C1", "atoms_Å": {"H#1": "0.000 0.000 0.000", "H#2": "-3.504 -1.463 -2.309", "O#3": "-0.558 0.692 0.418", "Y#4": "-2.472 -0.021 -1.018", "Y#5": "-4.867 -0.347 -3.787", "Y#6": "-2.017 -2.829 -3.408", "Y#7": "-4.858 -2.823 -0.940", "Y#8": "0.414 -0.321 2.317", "O#9": "-3.550 -1.936 -4.777", "O#10": "-3.997 1.030 -2.260", "O#11": "-1.007 -1.511 -1.804", "O#12": "-6.084 -1.392 -2.227", "O#13": "-3.555 -4.048 -2.348", "O#14": "-3.443 -1.535 0.286", "Y#15": "0.355 2.477 -0.928", "O#16": "1.350 -1.365 0.559"}, "largest_force_left_eV/Å": 0.005}, "electrons_in_r²SCAN": {"net_spin_μB": 0, "least_gap_within_one_spin_at_the_k_point_eV": 4.43, "energies_of_other_net_spins_above_it_unrelaxed_eV": {"2 μB": 4.69}}, "top_of_the_host's_phonon_bands_in_r²SCAN": "619 cm⁻¹, from the force constants of a perfect cell of 160 sites. Those lack the long-range field of the longest longitudinal optical waves, which may lie higher, or in a gap. Without that field a gap among the optical bands can also close, and a mode in it then isn't listed.", "local_modes": [{"r²SCAN_wavenumber_cm⁻¹": 3414, "degeneracy": 1, "lies": "451% above the host's phonon bands", "motion": "It mainly stretches O#3–H#1.", "shares_of_its_kinetic_energy": {"H#1": 0.94, "O#3": 0.06}, "moves_for_a_longest_of_1": {"H#1": "0.55 -0.69 -0.46", "O#3": "-0.04 0.04 0.03"}, "changes_of_bonds_with_those_moves": {"H#1–O#3": 1.06, "H#1–Y#8": 0.26, "H#1–Y#15": 0.41, "H#1–Y#4": 0.33}, "direction_of_H#1's_move": "10° from a ⟨111⟩ direction", "isotopes_in_r²SCAN": [{"change": "D in place of H at H#1 and H#2", "wavenumber_cm⁻¹": 2486, "shift_cm⁻¹": -928.1, "ratio_of_H's_to_D's": 1.373}, {"change": "¹⁸O in place of ¹⁶O at O#3", "wavenumber_cm⁻¹": 3403, "shift_cm⁻¹": -11.2}], "anharmonic_in_r²SCAN": {"fundamental_cm⁻¹": 3199, "change_from_the_harmonic_%": -6.3, "first_overtone_cm⁻¹": 6168, "fundamental_with_D_cm⁻¹": 2373, "ratio_of_H's_to_D's": 1.348, "change_in_O#3–H#1_in_Å_and_energy_in_eV": ["-0.260 2.875", "-0.130 0.482", "0.000 0.000", "0.130 0.251", "0.260 0.741", "0.389 1.247", "0.519 1.682"], "notes": ["Of the terms that are left out, the neighbours' giving way to its mean pull would by itself lower it by roughly 3%."]}, "by_method_cm⁻¹": {"r²SCAN": 3414, "HSE06": 3502, "PBEsol": 3189, "RPBE": 3317}, "methods'_range_as_%_of_their_mean": 9.3}, {"r²SCAN_wavenumber_cm⁻¹": 1233, "degeneracy": 1, "lies": "99% above the host's phonon bands", "shares_of_its_kinetic_energy": {"H#2": 0.98}, "moves_for_a_longest_of_1": {"H#2": "-0.39 -0.55 -0.74"}, "changes_of_bonds_with_those_moves": {"H#2–Y#4": 0.98, "H#2–Y#5": -0.44, "H#2–Y#6": -0.43, "H#2–Y#7": -0.11, "H#2–O#9": -0.85, "H#2–O#10": 0.49, "H#2–O#11": 0.53, "H#2–O#12": -0.36, "H#2–O#13": -0.58, "H#2–O#14": 0.74}, "direction_of_H#2's_move": "14° from a ⟨111⟩ direction", "isotopes_in_r²SCAN": [{"change": "D in place of H at H#1 and H#2", "wavenumber_cm⁻¹": 881, "shift_cm⁻¹": -351.9, "ratio_of_H's_to_D's": 1.399}], "by_method_cm⁻¹": {"r²SCAN": 1233, "HSE06": 1238, "PBEsol": 1179, "RPBE": 1208}, "methods'_range_as_%_of_their_mean": 4.9}, {"r²SCAN_wavenumber_cm⁻¹": 1140, "degeneracy": 1, "lies": "84% above the host's phonon bands", "shares_of_its_kinetic_energy": {"H#2": 0.98}, "moves_for_a_longest_of_1": {"H#2": "-0.75 0.66 -0.10"}, "changes_of_bonds_with_those_moves": {"H#2–Y#5": -0.83, "H#2–Y#6": 0.83, "H#2–O#10": -0.81, "H#2–O#11": 0.78, "H#2–O#12": -0.78, "H#2–O#13": 0.66, "H#2–O#14": 0.14}, "direction_of_H#2's_move": "7° from a ⟨110⟩ direction", "isotopes_in_r²SCAN": [{"change": "D in place of H at H#1 and H#2", "wavenumber_cm⁻¹": 818, "shift_cm⁻¹": -322.1, "ratio_of_H's_to_D's": 1.394}], "by_method_cm⁻¹": {"r²SCAN": 1140, "HSE06": 1138, "PBEsol": 1086, "RPBE": 1111}, "methods'_range_as_%_of_their_mean": 4.9}, {"r²SCAN_wavenumber_cm⁻¹": 961, "degeneracy": 1, "lies": "55% above the host's phonon bands", "shares_of_its_kinetic_energy": {"H#2": 0.93}, "moves_for_a_longest_of_1": {"H#1": "0.03 -0.04 0.10", "H#2": "0.54 0.51 -0.67"}, "changes_of_bonds_with_those_moves": {"H#1–Y#8": -0.11, "H#2–Y#4": -0.2, "H#2–Y#5": -0.36, "H#2–Y#6": -0.36, "H#2–Y#7": 0.99, "H#2–O#9": -0.57, "H#2–O#10": -0.4, "H#2–O#11": -0.4, "H#2–O#12": 0.57, "H#2–O#13": 0.53, "H#2–O#14": 0.69}, "direction_of_H#2's_move": "7° from a ⟨111⟩ direction", "isotopes_in_r²SCAN": [{"change": "D in place of H at H#1 and H#2", "wavenumber_cm⁻¹": 705, "shift_cm⁻¹": -255.3, "ratio_of_H's_to_D's": 1.362}]}, {"r²SCAN_wavenumber_cm⁻¹": 928, "degeneracy": 1, "lies": "50% above the host's phonon bands", "motion": "H#1 moves across its bond to O#3: a bend, or wag.", "shares_of_its_kinetic_energy": {"H#1": 0.94, "O#3": 0.02}, "moves_for_a_longest_of_1": {"H#1": "-0.16 0.43 -0.89", "H#2": "0.07 0.06 -0.06"}, "changes_of_bonds_with_those_moves": {"H#1–Y#8": 0.96, "H#1–Y#15": -0.69, "H#1–Y#4": -0.48, "H#2–Y#7": 0.11}, "direction_of_H#1's_move": "21° from a ⟨110⟩ direction", "isotopes_in_r²SCAN": [{"change": "D in place of H at H#1 and H#2", "wavenumber_cm⁻¹": 680, "shift_cm⁻¹": -247.9, "ratio_of_H's_to_D's": 1.365}]}, {"r²SCAN_wavenumber_cm⁻¹": 772, "degeneracy": 1, "lies": "25% above the host's phonon bands", "motion": "H#1 moves across its bond to O#3: a bend, or wag.", "shares_of_its_kinetic_energy": {"H#1": 0.92, "O#3": 0.03}, "moves_for_a_longest_of_1": {"H#1": "0.81 0.58 0.12"}, "changes_of_bonds_with_those_moves": {"H#1–Y#8": -0.19, "H#1–Y#15": -0.6, "H#1–Y#4": 0.8}, "direction_of_H#1's_move": "12° from a ⟨110⟩ direction", "isotopes_in_r²SCAN": [{"change": "D in place of H at H#1 and H#2", "no_value": "It then mixes with other modes, or no longer counts as local."}, {"change": "¹⁸O in place of ¹⁶O at O#3", "wavenumber_cm⁻¹": 771, "shift_cm⁻¹": -1.2}]}], "light_atoms_in_r²SCAN": [{"atom": "H#1", "neighbours_Å": {"O#3": 0.982, "Y#8": 2.376, "Y#15": 2.669, "Y#4": 2.674}, "nearest_N_O_or_F_that_it_faces": "O#16, at 2.00 Å from it and 2.81 Å from O#3, with an angle of 138° at the H", "principal_axes": [{"axis": "-0.55 0.69 0.46", "force_constant_eV/Å²": 40.7, "own_wavenumber_cm⁻¹": 3312, "quartiles_cm⁻¹": [3410, 3410, 3410]}, {"axis": "0.15 -0.46 0.88", "force_constant_eV/Å²": 3.06, "own_wavenumber_cm⁻¹": 909, "quartiles_cm⁻¹": [930, 930, 930]}, {"axis": "0.82 0.56 0.15", "force_constant_eV/Å²": 2.08, "own_wavenumber_cm⁻¹": 749, "quartiles_cm⁻¹": [770, 770, 770]}], "harmonic_zero_point_energy_saved_by_D_meV": 88}, {"atom": "H#2", "neighbours_Å": {"Y#4": 2.194, "Y#5": 2.298, "Y#6": 2.299, "Y#7": 2.357, "O#9": 2.513, "O#10": 2.542, "O#11": 2.548, "O#12": 2.582, "O#13": 2.586, "O#14": 2.597}, "principal_axes": [{"axis": "-0.39 -0.55 -0.74", "force_constant_eV/Å²": 5.55, "own_wavenumber_cm⁻¹": 1224, "quartiles_cm⁻¹": [1230, 1230, 1230]}, {"axis": "0.75 -0.66 0.10", "force_constant_eV/Å²": 4.72, "own_wavenumber_cm⁻¹": 1129, "quartiles_cm⁻¹": [1140, 1140, 1140]}, {"axis": "-0.54 -0.51 0.67", "force_constant_eV/Å²": 3.26, "own_wavenumber_cm⁻¹": 938, "quartiles_cm⁻¹": [960, 960, 960]}], "harmonic_zero_point_energy_saved_by_D_meV": 59}], "bonds_by_method_Å": {"H#1–O#3": {"r²SCAN": 0.982, "HSE06": 0.978, "PBEsol": 1.002, "RPBE": 0.99}, "H#1···O#16": {"r²SCAN": 2.0, "HSE06": 1.995, "PBEsol": 1.929, "RPBE": 1.966}, "H#2–Y#4": {"r²SCAN": 2.194, "HSE06": 2.194, "PBEsol": 2.204, "RPBE": 2.193}}, "host_crystal": {"primitive_cell_Å": ["5.3045 5.3045 5.3045", "5.3045 -5.3045 -5.3045", "-5.3045 5.3045 -5.3045"], "supercell_matrices": {"80 sites": [[1, 0, 1], [0, 1, 1], [-1, -1, 0]]}}, "run_times": ["r²SCAN relaxation, force constants and local modes, in VASP, in the small cell (82 atoms): 4,577 s on 16 vCPUs (AMD EPYC).", "HSE06 relaxation and displacements, in VASP, in the small cell (82 atoms): 8,256 s on 32 vCPUs (AMD EPYC).", "PBEsol relaxation and displacements, in VASP, in the small cell (82 atoms): 478 s on 16 vCPUs (AMD EPYC).", "RPBE relaxation and displacements, in VASP, in the small cell (82 atoms): 427 s on 16 vCPUs (AMD EPYC).", "r²SCAN single point at another spin, in VASP, in the small cell (82 atoms): 338 s on 16 vCPUs (AMD EPYC)."]}